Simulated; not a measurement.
{"film": "amorphous Ga₂O₃", "defect": "two H in an oxygen vacancy", "series": "Pairs of H in oxygen vacancies in amorphous Ga₂O₃, from site to site", "method": "Plane-wave PAW DFT in our DFT code, at the one k-point (¼, ¼, ¼) and at the film's own fixed lattice. r²SCAN found the structures, with the middle of a smooth cutoff at 330 eV in the searches and then at 540 eV. HSE06, DD-PBE0 and HISS are single points at those structures, at 510 eV. DD-PBE0 has 1/ε∞ = 0.307 of exact exchange, by the film's calculated ε∞, and HISS is a double range-separated hybrid. An even number of electrons was relaxed without spin, and then tested for a lower magnetic state in r²SCAN, but in the hybrids only at saddles with a narrow gap. \"HSE06, relaxed\" is no single point, but has each structure converged again in HSE06. At each charge DFT relaxed starting structures about the site, and for a full shell that stayed there a learned potential proposed more. The lowest form at the site was taken, which needn't be the lowest in the cell. Where hops were searched, it then settled, step by step, into any lower minimum that it reaches with its electrons kept, either over less than 0.2 eV or, if that minimum is no hop away, by a way no higher than its lowest hop. Values are for the settled form unless they say otherwise. At charge 0 only forms with both H on metals were searched, and others may lie lower. At +2, which was searched less widely, the pair is H₂, or one H on metal with a hydroxyl near it. A hop moves an O or H by over 1.5 Å to another site, or changes what an H is bonded to. It keeps any trapped electrons at every minimum and saddle on its way, and in r²SCAN has a barrier back of at least 0.15 eV. Its barrier is r²SCAN's highest saddle over the start, with no zero-point energy or correction for images. Where it has several, those within 0.1 eV of that one were tested too, and some lower ones, as where its prefactor is large. Its rate adds the waiting time over any of them that lengthens the wait by a quarter or more in some method. An untested one may still be the slowest. A rate is along that one way, and counts no time in any minimum but the start. A hop's end may fall further. A single hop may be undone, so these aren't the activation energies of diffusion. Climbing-image nudged elastic bands (NEBs) ran towards the likeliest neighbouring minima. A saddle was sought at each hump, and any that converged was relaxed down both sides, until saddles, or NEBs with no hump, joined the two ends, or a few rounds had run. The lowest hops found are given, with each sort of end in turn. Rates are from harmonic transition-state theory with quantum modes and no thermal expansion, times Skodje and Truhlar's tunnelling factor for a parabolic barrier. A prefactor is one saddle's rate divided by exp(−barrier/kT), so it includes the zero-point energy, which the barrier leaves out. Every method's rate has r²SCAN's prefactor, in which any other mode within 15 cm⁻¹ of zero counts as 15. The modes are the whole cell's, at the lower cutoff. Structures and charges are r²SCAN's. In, Ga and Zn count as bonded to O within 2.65, 2.35 and 2.5 Å, and to H within 2.45, 2.2 and 2.25. A bond to O is broken or made if it passes that by 0.15 Å on both sides. Coordinates are in Å from the O, the vacant site, the H or the middle of two H.", "film's_making": "The film is modelled by 8 cubic, periodic and stoichiometric cells of 180 atoms, with no surface and no hydrogen of their own. A learned potential cooled each from a melt, at 10 K/ps from 1,900 to 700 K, at no pressure. r²SCAN relaxed the cells to zero pressure, though a cube keeps a shear stress of about 1 GPa, and aged them: it put a vacancy (neutral, and +2) or a proton at each O, or a hydride beside each metal atom, relaxed, undid that and relaxed again, and kept any form that was over 0.04 eV lower with no O–O or metal–metal bond. A wider search can still find lower ones. A sputtered or ALD film isn't made so, and its structure may differ.", "known_errors": "At 34 sites r²SCAN's search was repeated with twice the effort and another seed. Of their 50 lowest barriers, 37 stayed within 0.05 eV. The rest moved by a median of 24%, and three several-fold, mostly as the defect began in another form. At the full cutoff and with opposite finite differences, 12 hops' r²SCAN prefactors moved by 0.08 of a decade (root mean square; 20%), but the harmonic approximation itself wasn't tested. Converged again in cells eight times as large, in r²SCAN at the lower cutoff, 61 barriers moved by 0.10 eV (root mean square; 12% of their mean), and most where the defect rearranges the film widely. Nine more had saddles whose filled level lay over r²SCAN's conduction edge or within 0.3 eV of it, and at least four of those ionised. Even with their electrons kept at the defect, the nine fell by 25% on average (17% in HSE06 at those structures), and two by over 75%. At the same structures, 31 r²SCAN barriers differed in VASP by 0.05 eV (root mean square; 6%). Against the RPA at the same structures, 36 barriers of defects with H were on average 12% lower in r²SCAN, and 7 to 8% in HSE06 and DD-PBE0, while HISS's scattered by 12%. For 24 of bare vacancies, the root mean square difference was 5% in HSE06 and DD-PBE0, 10% in r²SCAN and 14% in HISS.", "lab_check": "We found no measured barrier or rate that is known to be this defect's, so these values are unchecked. Models of films' anneals and transistors' drift that were built on like calculations have missed their tests against measurements.", "cell": {"atoms": "Ga72 O108", "side_Å": 12.82, "film's_density_g/cm³": 5.26}, "site": "cell 4, site 93 (Ga4), an O that was chosen at random, apart from its cell's others", "charges": [{"charge": "0", "start": {"vacant_O_site_in_the_perfect_film": {"its_metals_(and_how_many_O_each_has)": "Ga at 1.86 Å (4 O), Ga at 1.94 Å (5 O), Ga at 2.05 Å (5 O), Ga at 2.08 Å (6 O)", "Bader_charge_e": -1.33, "electron's_potential_energy_over_the_mean_at_O_eV": -0.29}, "hydrogen_is": "two H on metals", "hydrogen": [{"nearest_O_Å": 2.193, "its_metals": "Ga at 1.56 Å (3 O), Ga at 1.97 Å (4 O)", "other_H_Å": 2.676, "Bader_charge_e": -0.46}, {"nearest_O_Å": 2.333, "its_metals": "Ga at 1.67 Å (4 O), Ga at 1.80 Å (4 O)", "other_H_Å": 2.676, "Bader_charge_e": -0.49}]}, "search": "61 relaxations at neighbouring places, 40 NEBs and 53 saddles", "hops": [{"hop": "H moves among the metals", "saddles_on_the_way": 2, "H_moves_Å": [2.55, 2.58], "film's_change": {"furthest_move": "O by 1.30 Å", "move_over_0.5_Å": "1 O and 1 Ga", "bonds_broken": "1 Ga–O", "bonds_made": "3 Ga–O"}, "saddle": {"its_unstable_mode_moves_most": "H", "hydrogen": [{"nearest_O_Å": 2.555, "its_metals": "Ga at 1.56 Å (3 O)", "other_H_Å": 2.548, "Bader_charge_e": -0.41}, {"nearest_O_Å": 2.317, "its_metals": "Ga at 1.69 Å (3 O), Ga at 1.86 Å (4 O), Ga at 2.08 Å (5 O)", "other_H_Å": 2.548, "Bader_charge_e": -0.51}], "atoms_within_3.5_Å_of_the_moving_H_xyz": "H 0.00 0.00 0.00; Ga -1.41 0.38 0.57; H -2.44 -0.70 -0.22; O 1.90 0.52 -1.63; Ga 0.55 -0.46 -2.48; O -1.01 0.13 2.42; O 2.22 -1.40 0.45; O -1.27 -0.10 -2.35; Ga 2.69 0.32 0.06; O -0.92 -2.51 -0.75; O -1.76 2.15 0.20; Ga -1.37 -2.72 1.02; O 0.13 -2.58 2.05; O 2.56 1.74 1.19; Ga -0.83 3.05 -1.09; Ga -2.23 -1.83 -1.95; Ga -0.08 -1.21 3.28", "imaginary_wavenumber_cm⁻¹": 90}, "end": {"hydrogen_is": "two H on metals", "hydrogen": [{"nearest_O_Å": 2.412, "its_metals": "Ga at 1.55 Å (2 O)", "other_H_Å": 2.694, "Bader_charge_e": -0.42}, {"nearest_O_Å": 2.314, "its_metals": "Ga at 1.60 Å (2 O), Ga at 2.06 Å (4 O)", "other_H_Å": 2.694, "Bader_charge_e": -0.48}]}, "end_over_the_start_eV": {"r²SCAN": 0.19, "HSE06": 0.32, "DD-PBE0": 0.4, "HISS": 0.54, "HSE06, relaxed": 0.32}, "barrier_eV": {"r²SCAN": 0.35, "HSE06": 0.46, "DD-PBE0": 0.52, "HISS": 0.64, "HSE06, relaxed": 0.46}, "barrier's_range_across_methods": {"eV": 0.29, "percent_of_their_mean": 59}, "zero-point_change_eV": -0.09, "rates": {"100 °C": {"prefactor_THz": 26.0, "log10_of_the_rate_per_second": {"r²SCAN": 8.7, "HSE06": 7.3, "DD-PBE0": 6.4, "HISS": 4.8, "HSE06, relaxed": 7.2}, "range_in_decades": 3.9, "H's_rate_over_D's": 1.2}, "250 °C": {"prefactor_THz": 16.0, "log10_of_the_rate_per_second": {"r²SCAN": 9.8, "HSE06": 8.8, "DD-PBE0": 8.2, "HISS": 7.0, "HSE06, relaxed": 8.8}, "range_in_decades": 2.8, "H's_rate_over_D's": 1.1}, "400 °C": {"prefactor_THz": 12.0, "log10_of_the_rate_per_second": {"r²SCAN": 10.4, "HSE06": 9.7, "DD-PBE0": 9.2, "HISS": 8.3, "HSE06, relaxed": 9.7}, "range_in_decades": 2.1, "H's_rate_over_D's": 1.1}}}, {"hop": "from two H on metals to one H on metal and a hydroxyl", "saddles_on_the_way": 1, "H_moves_Å": [2.73, 0.04], "film's_change": {"furthest_move": "O by 1.00 Å", "move_over_0.5_Å": "2 O", "bonds_broken": "2 Ga–O"}, "saddle": {"its_unstable_mode_moves_most": "H", "hydrogen": [{"nearest_O_Å": 1.484, "its_metals": "Ga at 1.75 Å (3 O), Ga at 1.88 Å (3 O)", "other_H_Å": 3.493, "Bader_charge_e": -0.15}, {"nearest_O_Å": 2.32, "its_metals": "Ga at 1.66 Å (4 O), Ga at 1.80 Å (4 O)", "other_H_Å": 3.493, "Bader_charge_e": -0.48}], "atoms_within_3.5_Å_of_the_moving_H_xyz": "H 0.00 0.00 0.00; O -0.81 -0.60 1.09; Ga 1.24 -1.15 -0.43; Ga 0.83 1.64 -0.40; O -0.97 2.25 -0.03; O 1.55 1.45 1.30; O 0.15 -2.64 -0.25; Ga -2.51 0.10 1.03; Ga -1.85 1.54 -1.64; O 2.55 -1.29 0.82; O 1.69 -1.15 -2.18; Ga -1.35 -2.49 0.98; O -2.98 0.36 -0.75; Ga 2.30 0.00 2.14; Ga 0.25 -0.55 -3.28; O -1.39 0.31 -3.05; H -0.53 2.59 -2.28", "imaginary_wavenumber_cm⁻¹": 1149}, "end": {"hydrogen_is": "one H on metal and a hydroxyl", "hydrogen": [{"nearest_O_Å": 0.973, "next_O_Å": 1.8, "between_those_O_Å": 2.72, "nearest_O's_metals": "Ga at 1.83 Å (4 O)", "other_H_Å": 4.367, "Bader_charge_e": 0.6}, {"nearest_O_Å": 2.326, "its_metals": "Ga at 1.66 Å (4 O), Ga at 1.79 Å (4 O)", "other_H_Å": 4.367, "Bader_charge_e": -0.48}], "trapped_electrons": {"of_the_highest_filled_level": "Ga with 3 O has 19% (and gains 0.64 e), Ga with 3 O has 19% (and gains 0.61 e)", "closest_of_those_metals": "Ga–Ga at 2.45 Å, against 3.08 in the perfect film"}}, "end_over_the_start_eV": {"r²SCAN": -0.19, "HSE06": -0.23, "DD-PBE0": -0.19, "HISS": -0.12, "HSE06, relaxed": -0.23}, "barrier_eV": {"r²SCAN": 1.23, "HSE06": 1.3, "DD-PBE0": 1.38, "HISS": 1.52, "HSE06, relaxed": 1.3}, "barrier's_range_across_methods": {"eV": 0.29, "percent_of_their_mean": 22}, "zero-point_change_eV": -0.08, "rates": {"100 °C": {"prefactor_THz": 140.0, "log10_of_the_rate_per_second": {"r²SCAN": -2.5, "HSE06": -3.4, "DD-PBE0": -4.4, "HISS": -6.4, "HSE06, relaxed": -3.4}, "range_in_decades": 3.9, "H's_rate_over_D's": 3.2}, "250 °C": {"prefactor_THz": 54.0, "log10_of_the_rate_per_second": {"r²SCAN": 1.9, "HSE06": 1.2, "DD-PBE0": 0.5, "HISS": -0.9, "HSE06, relaxed": 1.2}, "range_in_decades": 2.8, "H's_rate_over_D's": 2.1}, "400 °C": {"prefactor_THz": 36.0, "log10_of_the_rate_per_second": {"r²SCAN": 4.4, "HSE06": 3.8, "DD-PBE0": 3.3, "HISS": 2.2, "HSE06, relaxed": 3.8}, "range_in_decades": 2.2, "H's_rate_over_D's": 1.8}}}, {"hop": "from two H on metals to H₂", "saddles_on_the_way": 3, "H_moves_Å": [3.32, 5.32], "film's_change": {"furthest_move": "O by 0.78 Å", "move_over_0.5_Å": "2 O", "bonds_broken": "1 Ga–O", "bonds_made": "1 Ga–O"}, "saddle": {"its_unstable_mode_moves_most": "H", "hydrogen": [{"nearest_O_Å": 2.322, "its_metals": "Ga at 1.80 Å (3 O), Ga at 1.83 Å (4 O)", "other_H_Å": 0.959, "Bader_charge_e": -0.1}, {"nearest_O_Å": 2.226, "its_metals": "Ga at 1.75 Å (4 O), Ga at 2.10 Å (5 O)", "other_H_Å": 0.959, "Bader_charge_e": -0.33}], "atoms_within_3.5_Å_of_the_moving_H_xyz": "H 0.00 0.00 0.00; H -0.82 -0.31 -0.39; Ga 1.01 1.38 0.56; Ga 1.06 -1.29 0.76; Ga -1.95 0.96 -0.77; O -0.80 2.12 0.49; O 1.47 -1.51 -1.07; Ga 0.06 -0.83 -2.23; O -0.76 -0.94 2.12; O 1.03 0.92 -2.45; O -1.61 0.06 -2.44; O 1.42 1.24 2.40; O 0.13 -2.94 0.83; O -3.11 0.12 0.39; Ga -2.46 -0.23 2.11; O -0.91 -2.56 -1.97; O 2.01 2.76 -0.01; O 2.48 -1.51 1.92", "imaginary_wavenumber_cm⁻¹": 517}, "end": {"hydrogen_is": "H₂", "hydrogen": [{"nearest_O_Å": 2.342, "other_H_Å": 0.744, "Bader_charge_e": -0.05}, {"nearest_O_Å": 2.018, "other_H_Å": 0.744, "Bader_charge_e": 0.04}], "trapped_electrons": {"of_the_highest_filled_level": "Ga with 3 O has 24% (and gains 0.71 e), Ga with 4 O has 15% (and gains 0.47 e)", "closest_of_those_metals": "Ga–Ga at 2.48 Å, against 3.08 in the perfect film"}}, "end_over_the_start_eV": {"r²SCAN": 0.06, "HSE06": 0.12, "DD-PBE0": 0.21, "HISS": 0.34, "HSE06, relaxed": 0.13}, "barrier_eV": {"r²SCAN": 1.55, "HSE06": 1.66, "DD-PBE0": 1.78, "HISS": 1.99, "HSE06, relaxed": 1.67}, "barrier's_range_across_methods": {"eV": 0.44, "percent_of_their_mean": 25}, "zero-point_change_eV": -0.09, "rates": {"100 °C": {"prefactor_THz": 83.0, "log10_of_the_rate_per_second": {"r²SCAN": -7.0, "HSE06": -8.6, "DD-PBE0": -10.2, "HISS": -12.9, "HSE06, relaxed": -8.6}, "range_in_decades": 5.9, "H's_rate_over_D's": 1.6}, "250 °C": {"prefactor_THz": 46.0, "log10_of_the_rate_per_second": {"r²SCAN": -1.2, "HSE06": -2.4, "DD-PBE0": -3.5, "HISS": -5.5, "HSE06, relaxed": -2.4}, "range_in_decades": 4.2, "H's_rate_over_D's": 1.4}, "400 °C": {"prefactor_THz": 35.0, "log10_of_the_rate_per_second": {"r²SCAN": 2.0, "HSE06": 1.1, "DD-PBE0": 0.2, "HISS": -1.3, "HSE06, relaxed": 1.1}, "range_in_decades": 3.3, "H's_rate_over_D's": 1.4}}}], "notes": ["It also shifts to and from a neighbouring place, over less than 0.2 eV and with too low a barrier back to count as a hop."]}], "note_on_the_runs": "A run of rough relaxations has up to four, with the time of all and the steps of the longest.", "run_times": ["rough r²SCAN relaxations of a search, in our DFT code, 16 runs (181 atoms): 443 to 860 s each on 8 vCPUs (AMD EPYC).", "rough r²SCAN bands, with their saddles and descents, in our DFT code, 40 runs (181 atoms): 241 to 2,867 s each on 8 vCPUs (AMD EPYC).", "r²SCAN saddle search and single point, in our DFT code, 3 runs (181 atoms): 237 to 373 s each on 8 vCPUs (AMD EPYC).", "single points in HSE06, DD-PBE0, HISS, with the search for lower states, in our DFT code, 6 runs (181 atoms): 35 to 46 s each on one H200.", "HSE06 saddle search and single point, in our DFT code, 3 runs (181 atoms): 22 to 29 s each on one H200.", "r²SCAN relaxation and single point, in our DFT code, 3 runs (181 atoms): 161 to 315 s each on 8 vCPUs (AMD EPYC).", "HSE06 relaxation and single point, in our DFT code, 3 runs (181 atoms): 21 to 24 s each on one H200.", "the whole cell's rough r²SCAN force constants, by finite differences, in our DFT code, 4 runs (181 atoms): 164 to 239 s each on one H200."]}